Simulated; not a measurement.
{"series": "Adsorption of SiMe3(NHSiMe3) on bixbyite Y₂O₃(111)", "what_changes": "how the surface is ended", "about": "These values are gathered from the members' own records, and the series may have further members that aren't given here. A pair of members is compared in the methods that have both. The methods disagree on it if two put it in opposite orders, each by more than any stated margin, and it's otherwise too close to tell if one is within that margin. Signs are counted likewise. A percentage is null where the mean size is within the margin. Agreement between methods doesn't show that they're right.", "quantities": [{"quantity": "adsorption energy, in eV", "methods_and_checks": ["Plane-wave PAW DFT, with one adsorbate in a periodic slab's cell. A learned potential proposed the poses, r²SCAN+rVV10 relaxed the best, and the other functionals took its lowest structure, which they relaxed again on metals and left as it was elsewhere, so another form may be lower in them. Each value is for the lowest structure found in which the adsorbate stays whole, counted from the clean slab and the free adsorbate, and is negative for binding. A member that reacted in every start, or in effect in its lowest structure, is missing. Reactions weren't searched for and no barrier was calculated, so a member with no remark on a lower product may be only metastable too. Members can also differ in their cell, as each one's coverage shows, and unlike surfaces in their slab's thickness and in how fully they're ended."], "members": [{"member": "bare bixbyite Y₂O₃(111)", "note": "0.5 per nm²; N bonded to the surface's Y at 2.88 Å, hydrogen-bonded; its class is unchecked against measurements", "r²SCAN+rVV10": -1.58, "rev-vdW-DF2": -1.32, "RPBE-D3": -1.41, "HSE06-D3": -1.88, "ωB97M-V": -1.65}, {"member": "fluorinated bixbyite Y₂O₃(111), with 3.1 bridging F per nm²", "note": "0.5 per nm²; C bonded to the surface's Y at 2.86 Å; its class is unchecked against measurements", "r²SCAN+rVV10": -1.17, "rev-vdW-DF2": -0.92, "RPBE-D3": -1.04, "HSE06-D3": -1.46, "ωB97M-V": -1.25}, {"member": "hydroxylated bixbyite Y₂O₃(111), with 3.1 bridging OH per nm²", "note": "0.5 per nm²; H partly bonded to the surface's Y at 2.68 Å, hydrogen-bonded; its class is unchecked against measurements", "r²SCAN+rVV10": -1.06, "rev-vdW-DF2": -0.81, "RPBE-D3": -0.92, "HSE06-D3": -1.29, "ωB97M-V": -1.11}], "agreement": {"margin": 0.05, "all methods": {"on_each_member's_sign": {"agree": 3, "disagree": 0}, "on_each_pair's_order": {"agree": 3, "disagree": 0}}, "rev-vdW-DF2 against r²SCAN+rVV10": {"on_each_member's_sign": {"agree": 3, "disagree": 0}, "on_each_pair's_order": {"agree": 3, "disagree": 0}, "mean_difference": 0.253, "mean_absolute_difference_as_percent_of_the_mean_size": 19.9, "mean_absolute_difference_in_changes_between_members_as_percent_of_their_mean_size": 1.9}, "RPBE-D3 against r²SCAN+rVV10": {"on_each_member's_sign": {"agree": 3, "disagree": 0}, "on_each_pair's_order": {"agree": 3, "disagree": 0}, "mean_difference": 0.147, "mean_absolute_difference_as_percent_of_the_mean_size": 11.5, "mean_absolute_difference_in_changes_between_members_as_percent_of_their_mean_size": 7.7}, "HSE06-D3 against r²SCAN+rVV10": {"on_each_member's_sign": {"agree": 3, "disagree": 0}, "on_each_pair's_order": {"agree": 3, "disagree": 0}, "mean_difference": -0.273, "mean_absolute_difference_as_percent_of_the_mean_size": 21.5, "mean_absolute_difference_in_changes_between_members_as_percent_of_their_mean_size": 13.5}, "ωB97M-V against r²SCAN+rVV10": {"on_each_member's_sign": {"agree": 3, "disagree": 0}, "on_each_pair's_order": {"agree": 3, "disagree": 0}, "mean_difference": -0.0667, "mean_absolute_difference_as_percent_of_the_mean_size": 5.2, "mean_absolute_difference_in_changes_between_members_as_percent_of_their_mean_size": 5.8}}}]}